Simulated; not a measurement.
{"reaction": "SiBr4 + In(CH3)3 → SiBr3CH3 + In(CH3)2Br", "what": "Exchange of ligands in the gas: Br on Si changes places with CH3 on the In of In(CH3)3.", "about": "One reaction of two uncharged molecules in the gas. The first is a precursor for atomic layer or chemical vapour deposition, a fragment of one or the product of its earlier exchanges, and the other a co-reactant, etchant, by-product or radical that it may meet. Such reactions run where doses overlap, and are only analogues of those on a surface. The reaction was listed by rule, so the same pair may react faster in another way, and its molecules may never have been made. Each is taken as a monomer, though some, such as BH3 and many of Al's, dimerise. Formulas show which atoms are joined, and no multiple bonds.", "method": {"program": "PySCF 2.15.1, in Gaussian basis sets with density fitting. Elements beyond Kr have scalar-relativistic core potentials, and lighter ones no relativity.", "search": "The learned potential OrbMol-v2 searched each molecule's shapes, conformers and spins. It sought the path from random guesses with the bonds half made, and by drawing the free molecules together, and followed each saddle down on both sides. Isomers of one complex are taken to interconvert freely.", "structures": "The lowest few forms of each molecule and the lowest path's saddles were relaxed in ωB97X-D3(BJ), in def2-TZVP with def2-SVP on C and H. So were that path's intermediates, and the reactants' complex and the deepest one where the potential binds them by over 34 kJ/mol, in one whole spin. That functional also gave the harmonic vibrations (by finite differences), the dipoles, the Mayer bond orders and the Hirshfeld charges, whose free atoms are spherical, spin-restricted Hartree–Fock ones.", "energies": "Single points on those structures in def2-TZVPD, with no counterpoise correction. ωB97M-V is the main method, and each molecule has the spin that is lowest in it. Open shells are unrestricted, and so is a singlet saddle, pair's complex or molecule with a partly filled d shell, where ωB97X-D3(BJ) finds that lower. Those states were tested for stability only in that functional, from which the others start. The d⁰ molecules of Cr, Ru and Os were tested too, unless a doubt says otherwise, but are taken as open shells only where all four functionals prefer that by 8 kJ/mol or more, since exact exchange favours it. Other singlet molecules are restricted and untested. r²SCAN has no exact exchange, and usually puts barriers too low. Spin–orbit coupling is left out, but for the levels of free O, OH and halogen atoms, which are from separate first-order PBE0 runs in our DFT code.", "CCSD(T)": "On restricted Hartree–Fock orbitals with a frozen core, in def2-TZVPP, plus MP2's change on going to def2-QZVPP. It isn't extrapolated to a complete basis. Transition metals' outer s and p shells, and the d shells of Ga to Br and In to I, are correlated in these valence bases with no counterpoise correction, which overbinds their saddles and complexes (by up to 26 kJ/mol, or 39%, in a few tests in MP2).", "thermal_terms": "Ideal gases at 1 bar, of rigid rotors with unscaled harmonic vibrations, each in one conformer. The entropy of modes under about 100 cm⁻¹ is damped by Grimme's formula. All the methods share these terms.", "rates": "Transition-state theory from the free reactants over each saddle, with Eckart's tunnelling. That is in series with their meeting, as hard spheres 5 Å across, and with the products' parting, by detailed balance with such a meeting (or for a single product, with its falling apart at kT/h). They're forward rates, in the limit of high pressure, with any complex in a steady state. An error of 10 kJ/mol changes one eightfold at 300 °C. The shared entropies' error can be tenfold too, and isn't in the spread."}, "known_errors": ["Against measurements on small molecules, ωB97M-V missed three of our five marks. Its reaction enthalpies are off by 7 kJ/mol on average (8%) in 27 cases with no transition metal, which passed, and by 20 (24%) in 14 with one, which missed. Its 16 rates of abstraction are off threefold on average, which passed. Its 12 other rates are off twentyfold, and their changes between like cases by 106%, which missed. The worst are its only two of transition metals: Ti(NMe2)4 with NH3 is ten million times too slow, for no known reason, and Fe(CO)4 with H2, which changes spin, 20,000 times too fast. Its 20 activation energies are off by 7 kJ/mol (42%), which missed. In that order CCSD(T), which lacks that Ti case, is off by 6%, 16%, elevenfold, eightfold and 21%. Four more cases have no calculated rate. Nearly all the rates are of silanes and germanes, and none is of Mo, W, Ru, Rh or Ir, nor of an exchange between centres, a silylation, an addition to an oxo or a transfer of O.", "In 47 random cases with a rate, most of them small, a separate search from other random starts gave one over ten times higher in 1 (2%), by 300,000 times, and over ten times lower in 2.", "DFT refines only the potential's lowest saddle for a stage, unless that fails. "], "molecules": {"SiBr4": {"spin": "singlet", "reacting_bonds": ["Si–Br 2.18 Å, order 1.26"], "charges_e": ["Si +0.25"], "dipole_D": 0.01, "symmetry_number": 12}, "In(CH3)3": {"spin": "singlet", "reacting_bonds": ["In–C 2.15 Å, order 1.03"], "charges_e": ["In +0.60"], "dipole_D": 0.01, "symmetry_number": 6}, "SiBr3CH3": {"spin": "singlet", "reacting_bonds": ["Si–C 1.84 Å, order 1.20"], "charges_e": ["Si +0.30"], "dipole_D": 1.94, "symmetry_number": 3}, "In(CH3)2Br": {"spin": "singlet", "reacting_bonds": ["In–Br 2.49 Å, order 0.93"], "charges_e": ["In +0.59"], "dipole_D": 3.8, "symmetry_number": 2}}, "reaction_enthalpy_at_298_K_kJ_mol": {"ωB97M-V": -116.8, "PW6B95-D3(BJ)": -117.5, "PBE0-D3(BJ)": -118.8, "r²SCAN-D4": -121.5, "CCSD(T)": -115.6, "range": "5.9 kJ/mol, 5% of their mean size", "signs": "agree"}, "of_which_zero_point_kJ_mol": 6.4, "reaction_entropy_at_298_K_J_mol_K": 1.9, "ωB97M-V_reaction_free_energy_at_1_bar_kJ_mol": {"100 °C": -117.9, "200 °C": -118.7, "300 °C": -119.5, "400 °C": -120.4}, "paths": [{"whole_spin": "singlet", "tries": 128, "path": "The lowest found. A lower one may exist.", "stages": [{"saddle_between": "the reactants' complex and the products' complex, by descents on the potential, whose saddle is like this one", "imaginary_mode_cm-1": "236i", "enthalpy_over_the_free_reactants_at_298_K_kJ_mol": {"ωB97M-V": 90.7, "PW6B95-D3(BJ)": 84.0, "PBE0-D3(BJ)": 85.3, "r²SCAN-D4": 89.1, "range": "6.7 kJ/mol, 8% of their mean size", "signs": "agree"}, "of_which_zero_point_kJ_mol": 7.4, "entropy_at_298_K_J_mol_K": -194.9, "parting": ["Si–Br 2.28 Å, order 0.98", "In–C 2.27 Å, order 0.63"], "forming": ["Si–C 2.50 Å, order 0.44", "In–Br 2.74 Å, order 0.31"], "charge_on_the_first_reactants_atoms_e": 0.0, "structure_Å": "Br 0.00 0.00 0.00; Si -1.89 -1.23 -0.31; Br -1.95 -0.79 -2.55; Br -3.22 0.11 0.83; Br -1.00 -3.13 0.38; In -3.37 -3.13 -2.48; C -5.12 -2.60 -3.58; H -5.93 -3.30 -3.37; H -4.93 -2.61 -4.67; H -5.44 -1.59 -3.30; C -1.85 -4.61 -2.72; H -1.92 -5.35 -1.91; H -0.86 -4.14 -2.67; H -1.96 -5.12 -3.68; C -3.99 -2.59 -0.36; H -4.35 -3.64 -0.42; H -4.86 -1.93 -0.49; H -3.67 -2.55 0.68"}], "lowest_complexes_found": [{"what": "the products' complex", "enthalpy_over_the_free_reactants_at_298_K_kJ_mol": {"ωB97M-V": -148.3, "PW6B95-D3(BJ)": -148.9, "PBE0-D3(BJ)": -149.7, "r²SCAN-D4": -149.1, "range": "1.4 kJ/mol, 1% of their mean size", "signs": "agree"}, "entropy_at_298_K_J_mol_K": -164.6, "parting": ["Si–Br 4.08 Å, order 0.00", "In–C 4.80 Å, order 0.00"], "forming": ["Si–C 1.83 Å, order 1.23", "In–Br 2.52 Å, order 0.83"], "other_bonds_between_the_two": ["Br–In 2.97 Å, order 0.21"], "charge_on_the_first_reactants_atoms_e": -0.12}]}], "rates": {"°C": [100, 200, 300, 400], "log10_rate_constant_cm3_per_molecule_and_s": {"ωB97M-V": [-29.3, -26.4, -24.5, -23.1], "PW6B95-D3(BJ)": [-28.4, -25.7, -23.9, -22.6], "PBE0-D3(BJ)": [-28.5, -25.8, -24.0, -22.7], "r²SCAN-D4": [-29.1, -26.2, -24.4, -23.0], "range": [0.9, 0.7, 0.6, 0.5]}, "ωB97M-V_log10_chance_per_collision": [-19.6, -16.8, -14.9, -13.6], "ωB97M-V_limited_at_300_°C_by": "a saddle", "ωB97M-V_tunnelling_factor_at_the_highest_saddle": [1.0, 1.0, 1.0, 1.0]}, "run_times": ["search over shapes, conformers and spins, with the learned potential OrbMol-v2, 4 runs (5 to 13 atoms): 15 to 25 s each on 4 vCPUs (AMD EPYC).", "ωB97X-D3(BJ) relaxations and vibrations, and single points in four functionals, in PySCF, 3 runs (5 to 10 atoms): 288 to 390 s each on 8 vCPUs (AMD EPYC, Intel Xeon).", "ωB97X-D3(BJ) relaxations and vibrations, and single points in four functionals, in PySCF (13 atoms): 356 s on 4 vCPUs (AMD EPYC).", "search for a reaction's path, with the learned potential OrbMol-v2, 2 runs (18 atoms): 372 to 511 s each on 16 vCPUs (AMD EPYC).", "ωB97X-D3(BJ) saddle search and vibrations, and single points in four functionals, in PySCF (18 atoms): 4,136 s on 16 vCPUs (AMD EPYC).", "ωB97X-D3(BJ) relaxation of a complex, its vibrations, and single points in four functionals, in PySCF (18 atoms): 4,920 s on 16 vCPUs (AMD EPYC).", "CCSD(T) in a triple-zeta basis, and MP2 in that and a quadruple-zeta one, in PySCF, 3 runs (5 to 10 atoms): 348 to 587 s each on 16 vCPUs (AMD EPYC).", "CCSD(T) in a triple-zeta basis, and MP2 in that and a quadruple-zeta one, in PySCF (13 atoms): 517 s on 8 vCPUs (AMD EPYC)."]}